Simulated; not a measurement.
{"series": "The size of Au on a site of Al in crystals with a gap, at the charge -1", "what_changes": "the host", "about": "These values are gathered from the members' own records, and the series may have further members that aren't given here. A pair of members is compared in the methods that have both. The methods disagree on it if two put it in opposite orders, each by more than any stated margin, and it's otherwise too close to tell if one is within that margin. Signs are counted likewise. A percentage is null where the mean size is within the margin. Agreement between methods doesn't show that they're right.", "quantities": [{"quantity": "the relaxation volume with the Fermi level tied to the valence band's edge, in Å³", "methods_and_checks": ["Plane-wave PAW DFT, from supercells' stresses, with each method on its own lattice. Against measurements, and as a share of their mean size, HSE06 missed the volumes of 12 dopants in Si, Ge, GaAs and diamond by 20% on average, the pressure shifts of 16 levels in Si, Ge, GaAs and InP by 19%, and the traceless dipoles of 6 defects in Si and diamond by 26%, with every clear sign right. Most of those levels' shifts are largely the band's own. No other host was checked, and so no oxide or nitride."], "members": [{"member": "wurtzite AlN", "HSE06": 10.2, "DD-r²SCAN": 10.2, "r²SCAN": 10.3}, {"member": "α-Al2O3", "HSE06": 13.6, "DD-r²SCAN": 13.4, "r²SCAN": 13.8}], "agreement": {"margin": 0.7, "all methods": {"on_each_member's_sign": {"agree": 2, "disagree": 0}, "on_each_pair's_order": {"agree": 1, "disagree": 0}}, "DD-r²SCAN against HSE06": {"on_each_member's_sign": {"agree": 2, "disagree": 0}, "on_each_pair's_order": {"agree": 1, "disagree": 0}, "mean_difference": -0.1, "mean_absolute_difference_as_percent_of_the_mean_size": 0.8, "mean_absolute_difference_in_changes_between_members_as_percent_of_their_mean_size": 5.9}, "r²SCAN against HSE06": {"on_each_member's_sign": {"agree": 2, "disagree": 0}, "on_each_pair's_order": {"agree": 1, "disagree": 0}, "mean_difference": 0.15, "mean_absolute_difference_as_percent_of_the_mean_size": 1.3, "mean_absolute_difference_in_changes_between_members_as_percent_of_their_mean_size": 2.9}}}]}